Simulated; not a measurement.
{"formula": "Ag2SiTe3", "space_group": "P2_1/c", "property": "Bader charges", "method": {"name": "r²SCAN+rVV10, with Bader's analysis of the density", "program": "our DFT code", "known_error": "In our tests on over 100 crystals, our DFT code's and VASP's mean charges of an element differed by 0.01 e in the median, and by about 0.3 e at most, in perchlorates, where our DFT code's match a calculation with all the electrons."}, "notes": ["Sites are numbered by element in the order of the structure's list, and are given only where an element's atoms differ by 0.05 e or more.", "A Bader charge is not an oxidation state: in a salt it's usually smaller, and in an alloy it also counts how the atoms share the space.", "Our own script averages the atoms' charges, and gives any maximum of the density on a bond between two like atoms of a non-metal or metalloid to those atoms.", "The values leave out spin–orbit coupling.", "The remaining notes are on the crystal's structure and ground state.", "r²SCAN+rVV10 puts Cu's and Ag's filled d levels too high, so such a compound's gap is typically 0.6 to 1.1 eV too narrow, and can close."], "structure": {"cell": {"a": 7.189, "b": 7.322, "c": 14.756, "beta": 117.59}, "sites": [["Ag", "4e", 0.0135, 0.1513, 0.3485], ["Ag", "4e", 0.2556, 0.5444, 0.763], ["Si", "4e", 0.3373, 0.6533, 0.5019], ["Te", "4e", 0.0153, 0.7381, 0.8479], ["Te", "4e", 0.3362, 0.1955, 0.0232], ["Te", "4e", 0.3885, 0.6933, 0.1614]], "relaxed_in": "r²SCAN+rVV10", "starting_structure": "a guess, made by putting other elements into another crystal's structure, and relaxing or resizing it with learned potentials"}, "values": {"mean_charges_e": {"Ag": 0.18, "Si": 0.87, "Te": -0.41}, "charges_of_unlike_sites_e": {"Te1": -0.4, "Te2": -0.38, "Te3": -0.44}, "mean_basin_volumes_Å3": {"Ag": 22.2, "Si": 16.5, "Te": 37.1}}, "ground_state": {"method": "r²SCAN+rVV10", "program": "our DFT code", "energy_above_hull_meV_per_atom": 15, "magnetic_order": "none"}, "run_times": {"this_property": ["Our DFT code, r²SCAN+rVV10 single point with Bader charges (24 atoms, 75 k-points): 37 s on 16 vCPUs (AMD EPYC)."]}}